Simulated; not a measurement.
{"material": "F-43m ZnTe(110) on Pn-3m Cu₂O(110)", "family": "junctions of semiconductors and insulators", "design": {"substrate": "Cu2O", "film": "ZnTe", "fit": 1}, "method": "One abrupt interface between two stoichiometric slabs in vacuum, at 0 K, with the film strained to the substrate. Indices are on the axes of each space group's standard setting. Each crystal was relaxed beforehand in r²SCAN+rVV10 in VASP. The learned potential PET-MAD ranked its faces and endings, and with D3 chose the arrangement, and but for magnetic metals and some other magnets set the film's thinning and inner displacements and each slab's far face, which DFT holds as they are. r²SCAN+rVV10 in our DFT code (PAW, 480 eV, dipole correction) relaxed up to 6 Å on each side of the interface, and the same atoms of each slab alone, for up to three pairs of endings. The values are those of the pair with the highest work of separation less the cost of its two cuts, which is the potential's less what the bare slabs gain in DFT. That pair's bare substrate is then looked up in a table, made once beforehand, of the slabs that this library's calculations relaxed for the same cut of that face. The lowest in the same cell and on the same k-mesh is taken, unless one on another mesh, or in a smaller cell that tiles this one, is clearly lower. Any with more paired anions is passed over. The table's slab is run as it stands, in this cell and on this k-mesh, and here it's 0.18 J/m² lower than the search's own. So the work of separation, the substrate's bare levels and the dipole are that slab's. The bare film is the search's own, and may not be its lowest. The field that carries the joined cell's band edges to the interface is still fitted with the search's own slab. Band edges are those of the unstrained bulk crystals in HSE06, plus any spin–orbit shift, lined up by the atoms' potentials in each slab's middle, and followed to the interface along any field there. The spin–orbit shifts of Cu₂O and ZnTe are from r²SCAN in VASP.", "check_against_measurements": {"summary": "The valence offsets were compared with published measurements on 103 pairs, whatever face was measured, and the conduction offsets on 40, many of them derived from measured gaps. They were 0.91 and 0.93 eV off (root mean square). Half of the valence offsets were within 0.38 eV, but 19 missed by over 1 eV, and the worst by 3.9 eV. Sorted afterwards, those with a face that is said to be made neutral by a partly filled plane, or with a warning of a field, did no better than predicting no change, and those with a gap of over 6 eV were about 1.2 eV off. The work and the dipole are unchecked. About a fifth of the library was added after this comparison: most of its magnets, ordered alloys and semimetals, every crystal of over 24 atoms, and those with Pr, Nd or a noble gas.", "properties": {"valence offset": {"bar": "missed, with a mean error in a change of 0.92 eV, against a bar of 0.35 and 1.76 for predicting no change", "least_change_taken_as_resolved": "0.95 eV"}, "conduction offset": {"bar": "missed, with a mean error in a change of 0.70 eV, against a bar of 0.35 and 1.42 for predicting no change", "least_change_taken_as_resolved": "0.95 eV"}}}, "known_limit": "Our DFT code often warns that a k-mesh, which is shifted off Γ, lacks the crystal's symmetry. For 107 bulk crystals with that warning, the HSE06 gaps were within 0.1 eV of VASP's. Its effect on the slabs is untested.", "warnings": ["Nothing tests how far the two crystals would react in time, or whether this interface could be grown. Other faces, endings or oxygen contents can give very different values."], "caution": "Some of these results are doubtful; see the notes after them.", "substrate": {"formula": "Cu2O", "space_group": "Pn-3m", "lattice_lengths_A": [4.24, 4.24, 4.24], "face": "(110)", "cells_in_the_ending": 1, "outer_planes_before_relaxing": "Cu, Cu₂O₂ at 1.5 Å, Cu₂ at 3.0 Å (the cut goes through a plane of Cu₂, and leaves it partly filled, with Cu)", "on_the_relaxed_bare_face": "each element's outermost atom lies at a depth of 0.0 Å for Cu and 0.4 Å for O", "hse06_gap_eV": 1.95, "r2scan_rvv10_gap_without_spin_orbit_coupling_eV": 0.79, "spin_orbit_coupling_included": true, "bare_ionisation_energy_eV": 5.28, "bare_electron_affinity_eV": 3.33}, "film": {"formula": "ZnTe", "space_group": "F-43m", "lattice_lengths_A": [6.085, 6.085, 6.085], "face": "(110)", "cells_in_the_ending": 1, "outer_planes_before_relaxing": "ZnTe, ZnTe at 2.2 Å", "on_the_relaxed_bare_face": "each element's outermost atom lies at a depth of 0.0 Å for Te and 0.7 Å for Zn", "note": "The lattice lengths are the unstrained crystal's, and the bare levels the strained film's.", "hse06_gap_eV": 2.03, "r2scan_rvv10_gap_without_spin_orbit_coupling_eV": 1.83, "spin_orbit_coupling_included": true, "bare_ionisation_energy_eV": 5.36, "bare_electron_affinity_eV": 3.32}, "fit": "1 cell of ZnTe(110) on 1 of Cu₂O(110), with [1-10] along [001], in 25.4 Å² and 66 atoms; the film is strained by −1.5% and −1.5% in the plane and +1.2% along its normal", "values": {"valence_offset_eV": 0.04, "conduction_offset_eV": 0.12, "work_of_separation_J_per_m2": null, "shortest_distance_across_A": 1.99, "interface_dipole_eV": 0.12, "alignment": "between types I and II, as the two valence edges are nearly level"}, "standard_errors": {}, "definitions": {"valence_offset_eV": "The film's valence edge less the substrate's.", "conduction_offset_eV": "The film's conduction edge less the substrate's.", "work_of_separation_J_per_m2": "The energy to part the interface into two relaxed slabs, with the film still strained.", "shortest_distance_across_A": "The shortest distance between an atom of the substrate and one of the film.", "interface_dipole_eV": "How far joining raises the film's levels against the substrate's, from where a common vacuum level puts them."}, "search": ["Cu₂O ends, before relaxing and in one cell of its face, in Cu, Cu₂O₂ at 1.5 Å, Cu₂ at 3.0 Å (the cut goes through a plane of Cu₂, and leaves it partly filled, with Cu)", "ZnTe ends, before relaxing and in one cell of its face, in ZnTe, ZnTe at 2.2 Å"], "other_endings": [], "bonding": "shortest distance across 1.99 Å (Zn–O, the film's atom first); contacts within 1.17 times their covalent radii and 0.7 Å of both atoms' shortest: Zn–O 3.9 per nm² at 1.99 Å, Te–Cu 11.8 per nm² at 2.54–2.97 Å, Zn–Cu 3.9 per nm² at 2.60 Å", "structure": {"cell_A": [[4.24, 0.0, 0.0], [0.0, 5.996, 0.0], [0.0, 0.0, 56.0]], "symbols": "Cu Cu Cu O O Cu Cu Cu Cu O O Cu Cu Cu Cu O O Cu Cu Cu Cu O O Cu Cu Cu Cu O O Cu Cu Cu Cu O O Cu Cu Cu Cu O O Cu Cu Cu Cu O O Cu Zn Te Zn Te Zn Te Zn Te Zn Te Zn Te Zn Te Zn Te Zn Te", "substrate_atoms": 48, "positions_from_the_learned_potential_A": [[1.82, 3.0, 7.22], [3.36, 4.6, 8.03], [3.36, 1.41, 8.03], [0.05, 3.0, 7.87], [2.24, 0.0, 7.9], [1.14, 0.0, 9.35], [0.92, 3.0, 9.53], [3.24, 1.52, 10.89], [3.24, 4.49, 10.88], [0.05, 0.01, 10.85], [2.15, 3.0, 10.91], [1.06, 3.0, 12.37], [1.06, 0.0, 12.37], [3.18, 4.5, 13.87], [3.18, 1.5, 13.87], [0.0, 3.0, 13.87], [2.12, 0.0, 13.87], [1.06, 0.0, 15.37], [1.06, 3.0, 15.37], [3.18, 1.5, 16.86], [3.18, 4.5, 16.86], [0.0, 0.0, 16.86], [2.12, 3.0, 16.86], [1.06, 3.0, 18.36], [1.06, 0.0, 18.36], [3.18, 4.5, 19.86], [3.18, 1.5, 19.86], [0.0, 3.0, 19.86], [2.12, 0.0, 19.86], [1.06, 0.0, 21.36], [1.06, 3.0, 21.36], [3.18, 1.5, 22.86], [3.18, 4.5, 22.86], [0.0, 0.0, 22.86], [2.12, 3.0, 22.86], [1.06, 3.0, 24.36], [1.06, 0.0, 24.36], [3.23, 4.5, 25.81], [3.24, 1.5, 25.79], [0.05, 3.0, 25.89], [2.19, 0.01, 25.79], [0.95, 0.04, 27.14], [0.8, 2.96, 27.58], [2.81, 1.48, 28.7], [2.84, 4.43, 28.53], [3.95, 0.01, 28.46], [1.74, 2.96, 29.17], [1.06, 5.88, 29.85], [0.8, 4.27, 48.03], [2.93, 5.5, 48.78], [2.93, 0.78, 46.49], [0.81, 2.32, 46.36], [0.81, 3.81, 44.2], [2.93, 5.35, 44.25], [2.93, 0.81, 42.06], [0.81, 2.33, 42.06], [0.81, 3.8, 39.88], [2.93, 5.33, 39.88], [2.93, 0.81, 37.7], [0.81, 2.33, 37.7], [0.82, 3.78, 35.51], [2.93, 5.3, 35.57], [2.9, 0.82, 33.49], [0.78, 2.32, 33.28], [1.08, 3.51, 30.95], [3.0, 5.32, 31.37]], "relaxed_positions_A": [[1.82, 3.0, 7.22], [3.36, 4.6, 8.03], [3.36, 1.41, 8.03], [0.05, 3.0, 7.87], [2.24, 0.0, 7.9], [1.14, 0.0, 9.35], [0.92, 3.0, 9.53], [3.24, 1.52, 10.89], [3.24, 4.49, 10.88], [0.05, 0.01, 10.85], [2.15, 3.0, 10.91], [1.06, 3.0, 12.37], [1.06, 0.0, 12.37], [3.18, 4.5, 13.87], [3.18, 1.5, 13.87], [0.0, 3.0, 13.87], [2.12, 0.0, 13.87], [1.06, 0.0, 15.37], [1.06, 3.0, 15.37], [3.18, 1.5, 16.86], [3.18, 4.5, 16.86], [0.0, 0.0, 16.86], [2.12, 3.0, 16.86], [1.06, 3.0, 18.36], [1.06, 0.0, 18.36], [3.18, 4.5, 19.86], [3.18, 1.5, 19.86], [0.0, 3.0, 19.86], [2.12, 0.0, 19.86], [1.06, 0.0, 21.36], [1.06, 3.0, 21.36], [3.18, 1.5, 22.86], [3.18, 4.5, 22.86], [0.0, 0.0, 22.86], [2.12, 3.0, 22.86], [1.06, 3.0, 24.36], [1.06, 0.0, 24.36], [3.23, 4.48, 25.83], [3.24, 1.51, 25.8], [0.06, 3.0, 25.9], [2.19, 0.0, 25.79], [0.98, 0.04, 27.16], [0.82, 2.99, 27.59], [2.83, 1.52, 28.73], [2.85, 4.47, 28.54], [3.96, 0.05, 28.47], [1.75, 2.98, 29.19], [1.08, 5.9, 29.86], [0.8, 4.25, 48.06], [2.92, 5.48, 48.81], [2.93, 0.76, 46.52], [0.81, 2.3, 46.39], [0.81, 3.8, 44.23], [2.93, 5.33, 44.28], [2.93, 0.79, 42.08], [0.81, 2.31, 42.08], [0.81, 3.78, 39.91], [2.93, 5.31, 39.91], [2.93, 0.79, 37.73], [0.81, 2.31, 37.73], [0.82, 3.75, 35.5], [2.94, 5.27, 35.61], [2.9, 0.78, 33.5], [0.79, 2.29, 33.29], [1.02, 3.54, 30.95], [3.01, 5.27, 31.39]], "largest_force_eV_per_A": 0.011}, "notes_on_the_results": {"warnings": ["Cu₂O's bare levels, and so the dipole, are those of its partly filled plane, and may be far from a real surface's. So may the line-up, where the crystals hardly bond.", "Alone, the slab of Cu₂O has rearranged, moving an atom of Cu by 1.8 Å. Its bare levels are that slab's, and the work is measured against it.", "The method joins the film to the table's slab again only where under 0.5 J/m² of work is left, so this joined cell is the search's own, and may not be the lowest. A lower one would have a higher work, and could have another line-up and dipole.", "The comparison with measurements had each search's own bare slabs and joined cell, so it doesn't test a work that is found this way."], "why_null": "Values of work_of_separation_J_per_m2 that aren't known to be sound are left out."}, "run_times": ["structure search with the learned potential PET-MAD and D3 (66 atoms): 119 s on 16 vCPUs (Intel Xeon).", "r²SCAN+rVV10 potentials and edges of a bulk crystal in our DFT code, 2 runs (2 to 6 atoms): 4 to 6 s each on 16 vCPUs (AMD EPYC).", "HSE06 band edges of a bulk crystal in our DFT code, 2 runs (2 to 6 atoms): 9 to 26 s each on 16 vCPUs (AMD EPYC, Intel Xeon).", "r²SCAN+rVV10 relaxation of a slab in our DFT code, 3 runs (18 to 66 atoms): 22 to 142 s each on 16 vCPUs (AMD EPYC).", "r²SCAN+rVV10 single point of a slab in our DFT code, 3 runs (18 to 66 atoms): 22 to 88 s each on 16 vCPUs (AMD EPYC, Intel Xeon).", "r²SCAN+rVV10 single point of the table's slab in our DFT code (48 atoms): 32 s on 16 vCPUs (AMD EPYC).", "HSE06 band edges of Cu₂O, at listed points and over the zone, in our DFT code (6 atoms): 9 s on 16 vCPUs (AMD EPYC).", "HSE06 band edges of ZnTe, at listed points and over the zone, in our DFT code (2 atoms): 11 s on 16 vCPUs (Intel Xeon)."]}